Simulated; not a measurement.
{"formula": "MnV4S8", "space_group": "P6_3/mmc", "property": "effective masses", "method": {"name": "r²SCAN without spin–orbit coupling or phonons, as the bare bands' conductivity masses, averaged over each edge's carriers at 300 K", "program": "The DFT code and BoltzTraP2 26.3.1", "known_error": "We have no test on magnets or on bands as narrow as its holes', whose masses depend strongly on the functional, and whose real carriers often hop as small polarons."}, "notes": ["A carrier's mass is the harmonic mean over directions.", "The distance to the next band is the least at one k-point, among the states within 0.1 eV of the edge.", "The masses are averaged over magnetic domains.", "The moments are held in their order, which a real crystal may have lost at 300 K. Another order, even of nearly the same energy, can halve or double a heavy mass.", "The remaining notes are on the crystal's structure and ground state.", "r²SCAN can choose the wrong magnetic order, or give one to a crystal that really has none."], "caution": "Some of these results are doubtful; see the notes after them.", "structure": {"cell": {"a": 6.437, "c": 12.423}, "sites": [["Mn", "2a", 0, 0, 0], ["V", "2b", 0, 0, 0.25], ["V", "6h", 0.4935, 0.987, 0.25], ["S", "4f", "1/3", "2/3", 0.1295], ["S", "12k", 0.1682, 0.3364, 0.6327]], "relaxed_in": "r²SCAN", "starting_structure": "a guess, made by putting other elements into another crystal's structure, and relaxing or resizing it with learned potentials"}, "values": {"electron_mass_mₑ": 1.2, "electron_masses_by_direction_mₑ": {"in the ab plane": 1.5, "along c": 0.84}, "electron_density_of_states_mass_mₑ": 1.2, "effective_density_of_conduction_states_at_300_K_per_cm3": 3.3e+19, "distance_to_the_next_conduction_band_of_its_spin_eV": 0.09, "hole_mass_mₑ": 6.1, "hole_masses_by_direction_mₑ": {"in the ab plane": 6.1, "along c": 6.0}, "hole_density_of_states_mass_mₑ": 8.1, "effective_density_of_valence_states_at_300_K_per_cm3": 5.8e+20, "distance_to_the_next_valence_band_of_its_spin_eV": 0.0}, "ground_state": {"method": "r²SCAN", "program": "dft", "energy_above_hull_meV_per_atom": 28, "magnetic_order": "antiferromagnetic"}, "notes_on_the_results": {"notes": ["The gap of these bands, 0.20 eV, is well under HSE06's, 0.88, but HSE06 can overstate the gaps of such compounds, so either may be the nearer.", "The real crystal may be a metal, without these band edges.", "The magnetic cell is twice as large as the crystal's primitive cell. That folds the bands, so the next band can be the same one, brought from another wavevector.", "The remaining notes are on the crystal's structure and ground state.", "Another structure of this formula, one built by analogy in space group P-1, lies 28 meV per atom below the crystal.", "In its magnetic order, a distortion shifts atoms by up to 0.05 Å, which is averaged out in the structure that is given.", "Calculated moments can open a gap as narrow as this crystal's in one that is really a metal, as r²SCAN's do in TaSe₂, though a real gap may also be wider."]}, "run_times": {"this_property": ["r²SCAN single point with band energies, 9 runs (52 atoms, 128 k-points, spin-polarised): from 76 s (bands at 1 k-point) to 6.2 min (bands at 160 k-points) on 16 vCPUs (AMD EPYC), summing to 37 min.", "BoltzTraP2, band interpolation and Boltzmann transport (52 atoms, 28 bands, 346 irreducible k-points): 5 s on 4 vCPUs (AMD EPYC).", "Together these used 9.7 vCPU-hours."]}}